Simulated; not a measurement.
{"series": "The slip by 1/3[1 -1 0 0] on (0 0 0 1), in the glide set in wurtzite InN, by biaxial strain", "what_changes": "the biaxial strain", "about": "These values are gathered from the members' own records, and the series may have further members that aren't given here. A pair of members is compared in the methods that have both. The methods disagree on it if two put it in opposite orders, each by more than any stated margin, and it's otherwise too close to tell if one is within that margin. Signs are counted likewise. A percentage is null where the mean size is within the margin. Agreement between methods doesn't show that they're right.", "quantities": [{"quantity": "the highest energy on the straight path, in mJ/m²", "methods_and_checks": [{"for": ["−2% of biaxial strain", "+2% of biaxial strain"], "about": "r²SCAN relaxed a member in the DFT code, with plane waves and PAW, and any other functional is a single point on that structure, scaled to its own volume but for HSE06 and TASK. The strain lies in the fault's plane, and the crystal is free along the normal. The energy of slip hasn't been checked against measurements. The effect of strain or of carriers hasn't been checked against measurements."}, {"for": ["none"], "about": "r²SCAN relaxed a member in the DFT code, with plane waves and PAW, and any other functional is a single point on that structure, scaled to its own volume but for HSE06 and TASK. The energy of slip hasn't been checked against measurements."}], "members": [{"member": "−2% of biaxial strain", "r2SCAN": 1559.0, "HSE06": 1577.0, "PBEsol": 1493.0, "LDA": 1587.0}, {"member": "none", "note": "In HSE06 the DFT code warned of gap_may_close. That is a numerical caution on a cell with little or no gap, and not a finding.", "r2SCAN": 1454.0, "HSE06": 1462.0, "PBEsol": 1395.0, "LDA": 1487.0}, {"member": "+2% of biaxial strain", "note": "In HSE06 the DFT code warned of gap_may_close. That is a numerical caution on a cell with little or no gap, and not a finding.", "r2SCAN": 1344.0, "HSE06": 1344.0, "PBEsol": 1293.0, "LDA": 1382.0}], "agreement": {"margin": 5.0, "all methods": {"on_each_member's_sign": {"agree": 3, "disagree": 0}, "on_each_pair's_order": {"agree": 3, "disagree": 0}}, "HSE06 against r2SCAN": {"on_each_member's_sign": {"agree": 3, "disagree": 0}, "on_each_pair's_order": {"agree": 3, "disagree": 0}, "mean_difference": 8.67, "mean_absolute_difference_as_percent_of_the_mean_size": 0.6, "mean_absolute_difference_in_changes_between_members_as_percent_of_their_mean_size": 8.4}, "PBEsol against r2SCAN": {"on_each_member's_sign": {"agree": 3, "disagree": 0}, "on_each_pair's_order": {"agree": 3, "disagree": 0}, "mean_difference": -58.7, "mean_absolute_difference_as_percent_of_the_mean_size": 4.0, "mean_absolute_difference_in_changes_between_members_as_percent_of_their_mean_size": 7.0}, "LDA against r2SCAN": {"on_each_member's_sign": {"agree": 3, "disagree": 0}, "on_each_pair's_order": {"agree": 3, "disagree": 0}, "mean_difference": 33.0, "mean_absolute_difference_as_percent_of_the_mean_size": 2.3, "mean_absolute_difference_in_changes_between_members_as_percent_of_their_mean_size": 4.7}}}]}